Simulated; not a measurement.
{"what": "One Ar atom of 25 eV hits 4H-SiC(0001), with one H on each top Si atom, along the normal, as an ion from a plasma would", "aimed_at": "a point 0.1 Å from the highest Si atom", "series": "Other records change one of the energy, the projectile, the angle, the aim and the surface.", "method": "Born–Oppenheimer dynamics on r²SCAN forces from plane-wave PAW DFT in VASP, at a cutoff of 400 eV, with the PAW files C_GW_new, Si_GW, H_GW and Ar_GW, one k-point off Γ, Gaussian smearing of 0.08 eV and no dipole correction. Our script moved the atoms by velocity Verlet, with a varying time step. The slab was relaxed in r²SCAN, to forces of 0.01 eV/Å, and starts at rest, with no thermal or zero-point motion. The Ar arrives as a neutral atom with 25 eV far from the surface, and stands for an ion that has been neutralised on its way in. The atoms at the slab's back are on weak springs, with friction and a mass of at least 16 daltons, so that they take up the shock as a deep solid would. Atoms over 4.0 Å to the side of the first contact have a weaker friction, which takes up what would have spread sideways, unless the projectile has touched them or they're off their sites. Spin-polarised states are tried as atoms come loose. They're also tried every 70 steps while a bond is broken. From 143 fs on, up to 32 more trials come every four steps while a recoil of B, C, N, O, S, Se, Mo or W that has been torn from its bonds has no moment, or has come back with a high spin (when a lower one is tried), and up to 20 of them every ten steps while a bond is broken and there's no spin. A torn recoil counts as loose. If a trial's state is lower, and the atom or group that gains the moment is loose, that gets the difference back as motion, having been pulled back by too high a state. Otherwise the difference is lost. Whatever comes clear of the slab is taken out of the cell, and its energy is corrected for the rest of its way by calculating it and the slab apart. The run ends 60 fs after the last atom had 1 eV or was on its way out, or at a limit of time or steps. It goes on for up to 510 fs after the hardest collision while a halogen, or a projectile heavier than He, is driven in and most of the energy is potential, since it may then rebound. If a bond has changed, an atom other than H is over 2 Å from its place, or the slab has gained or lost an atom, it's then relaxed with its back held, which is a sudden quench.", "surface": "The slab was cut from the bulk crystal, with 4 bilayers and an H-capped back. The lowest bilayer and its H are held. It ends on a hexagonally stacked bilayer, which is one of this polytype's two sorts of terrace. The cell is Si₄₈C₄₈H₂₄, over 98 Å², and 10.8 Å thick. Here only 36 atoms count as its back, and the rest are free.", "known_errors": "This is one trajectory, and no yield or mean. The first collision changes smoothly with the aim and the energy, but what leaves and what damage stays can change wholly with a shift of a few tenths of an Å, as a real surface's vibrations would bring. The surface is undamaged, where one under a plasma is soon disordered. The electrons stay in their ground state, so an ion's neutralisation energy and any heating of the electrons are left out. Along the part of its path that lies no more than 1 Å outside the slab, Lindhard and Scharff's formula puts the projectile's loss to them at 1.0 eV (4% of its energy), which is only a rough guide for so slow an atom, and ignores the slab's gap, which should lessen it. The usual cells' sizes and frictions were tested with the learned potential NEP89 and a ZBL repulsion, on 780 impacts of Ar at 25 to 75 eV on 13 surfaces, against cells of about 800 to 1,500 atoms, which for the amorphous ones were wider but no deeper. The projectile's fate was the same in 97%, and the energy that it kept differed by a mean 0.4% of the impact's. Where either cell lost an atom off its top, both lost as many in about 70%. The counts of broken bonds differed by 28% of their mean. This sort of impact hasn't been checked against measurements.", "depths": "Depths count down from the host's top, which is the highest atom of its own elements in the slab at rest, outside any loose molecule, and are negative above that. Bonds are judged by distance.", "first_atoms_near_the_line_of_flight_in_r²SCAN": [{"atom": "H", "depth_Å": -1.49, "off_the_line_by_Å": 0.1, "bonded_to": "1 Si", "its_shortest_bond_Å": 1.49, "Bader_charge_e": -0.65}, {"atom": "Si", "depth_Å": 0.0, "off_the_line_by_Å": 0.1, "bonded_to": "3 C and 1 H", "its_shortest_bond_Å": 1.49, "Bader_charge_e": 2.72}, {"atom": "C", "depth_Å": 0.61, "off_the_line_by_Å": 1.68, "bonded_to": "4 Si", "its_shortest_bond_Å": 1.88, "Bader_charge_e": -2.76}, {"atom": "C", "depth_Å": 0.61, "off_the_line_by_Å": 1.8, "bonded_to": "4 Si", "its_shortest_bond_Å": 1.88, "Bader_charge_e": -2.76}], "outcome_in_r²SCAN": "The Ar is reflected, and keeps 3.89 eV (15.6% of its energy). Knocked off the top: H. Once relaxed, the slab's remaining atoms are within 0.1 Å of their places, and no bond between them is broken or new.", "the_trajectory_in_r²SCAN": {"fs": 287, "steps": 286, "the_projectile's_greatest_depth_Å": -0.58, "its_closest_approaches_Å": {"C": 2.25, "H": 1.28, "Si": 1.92}, "falls_to_a_lower_electronic_state": ["0.18 eV at 46 fs, of which 0.18 went back into motion"], "what_came_clear": [{"what": "H", "through": "the top", "clear_after_fs": 57, "from_depths_Å": [-1.5], "kinetic_energy_far_away_eV": 1.94, "degrees_from_the_normal": 39, "cost_of_the_rest_of_its_way_when_taken_out_eV": 0.01}, {"what": "Ar", "through": "the top", "clear_after_fs": 178, "kinetic_energy_far_away_eV": 3.89, "degrees_from_the_normal": 7, "turned_by_degrees": 173, "cost_of_the_rest_of_its_way_when_taken_out_eV": 0.01}], "greatest_kinetic_energy_of_one_of_the_slab's_atoms_eV": {"C": {"in_the_trajectory": 1.16, "from_a_head-on_collision_of_two_free_atoms": 17.77}, "Si": {"in_the_trajectory": 3.41, "from_a_head-on_collision_of_two_free_atoms": 24.24}, "H": {"in_the_trajectory": 6.39, "from_a_head-on_collision_of_two_free_atoms": 2.4}}, "where_the_energy_is_at_the_end_eV": {"the_motion_of_all_that_left": 5.82, "the_motion_of_all_that_stayed": 4.3, "potential_energy": 9.62, "taken_up_by_friction": 5.21, "lost_in_changes_of_electronic_state": 0.0, "lost_by_the_total's_error": 0.05}, "some_steps": {"columns": ["fs", "the projectile's depth, Å", "its kinetic energy, eV", "its nearest atom, Å", "the slab's kinetic energy, eV", "the potential energy, eV"], "rows": [[1.2, -4.46, 25.01, "H 2.97", 0.0, -0.01], [7.1, -3.81, 24.87, "H 2.34", 0.0, 0.12], [13.0, -3.17, 23.86, "H 1.78", 0.04, 1.07], [19.0, -2.54, 19.44, "H 1.37", 0.43, 5.09], [22.4, -2.24, 14.71, "H 1.28", 2.23, 8.08], [26.5, -1.92, 10.78, "H 1.89", 8.62, 5.6], [35.6, -1.31, 7.78, "Si 1.96", 6.55, 10.65], [49.9, -0.7, 1.19, "Si 2.04", 8.09, 15.67], [103.9, -1.69, 3.28, "H 2.73", 6.99, 12.11], [133.9, -2.93, 3.68, "H 3.34", 8.45, 9.45], [148.4, -3.54, 3.8, "Si 3.53", 7.79, 9.68], [177.0, -4.76, 3.9, "Si 4.14", 4.04, 12.62], [217.5, null, null, null, 6.04, 9.66], [257.5, null, null, null, 4.13, 10.3]]}}, "the_hardest_collision": {"about": "The step with the greatest force on the projectile, before anything had left. Its potential energy counts from the slab at rest and the projectile far away, and is a single point in each method on r²SCAN's structures. ", "fs": 22.4, "depth_Å": -2.24, "nearest_atom": "H", "distance_Å": 1.28, "r²SCAN_force_eV_per_Å": 18.5, "the_projectile's_kinetic_energy_eV": 14.71, "potential_energy_eV": {"r²SCAN": 8.08, "r²SCAN+rVV10": 7.95, "PBEsol": 7.68, "RPBE": 8.31}, "the_methods'_spread": "0.63 eV, which is 3% of the impact's energy"}, "afterwards": {"about": "The slab was relaxed in r²SCAN to forces of 0.06 eV/Å, which can leave a few tenths of an eV of strain. The lasting energy is that of this slab, and of each atom or group that was taken out, relaxed and at rest, over the untouched slab's and the free projectile's. The other methods' are single points on r²SCAN's structures. One k-point couples the damage to its periodic images, so each method's value includes +0.00 eV, by which a shifted 2×2 mesh changes r²SCAN's on the same structures.", "lasting_energy_eV (negative is downhill)": {"r²SCAN": 3.92, "r²SCAN+rVV10": 3.94, "PBEsol": 3.91, "RPBE": 3.72}, "methods_on_its_sign": "they agree", "starting_places_with_no_like_atom_within_1_Å": "1 H", "net_moment_before_and_after_μB": [0.0, 1.0]}, "starting_structure": {"about": "36 atoms at and beneath the first contact, relaxed in r²SCAN. All places are in Cartesian Å, with x and y from the aim, and z from the host's top. The line of flight crosses x = y = 0 at z = 0.00.", "cell": [[10.652, 0.0, 0.0], [-5.326, 9.225, 0.0], [0.0, 0.0, 24.8]], "r²SCAN_gap_on_these_k-points_eV": 3.17, "atoms": ["H -0.09 -0.03 1.49", "H 2.57 1.50 1.49", "H 2.57 -1.57 1.49", "H -0.09 3.04 1.49", "H -0.09 -3.11 1.49", "H -2.76 1.50 1.49", "H -2.76 -1.57 1.49", "Si -0.09 -0.03 0.00", "Si 2.57 1.50 0.00", "Si 2.57 -1.57 0.00", "Si -0.09 3.04 0.00", "Si -0.09 -3.11 0.00", "Si -2.76 1.50 0.00", "Si -2.76 -1.57 0.00", "C 1.68 -0.03 -0.61", "C -0.98 1.50 -0.61", "C -0.98 -1.57 -0.61", "C 1.68 3.04 -0.61", "C 1.68 -3.11 -0.61", "C -3.65 -0.03 -0.61", "C 4.34 1.50 -0.61", "C 4.34 -1.57 -0.61", "C -0.98 4.58 -0.61", "Si 1.68 -0.03 -2.51", "Si -0.98 1.50 -2.51", "Si -0.98 -1.57 -2.51", "Si 1.68 3.04 -2.51", "Si 1.68 -3.11 -2.51", "Si -3.65 -0.03 -2.51", "C -0.09 -0.03 -3.14", "C 2.57 1.50 -3.14", "C 2.57 -1.57 -3.14", "C -0.09 3.04 -3.14", "C -0.09 -3.11 -3.14", "C -2.76 1.50 -3.14", "C -2.76 -1.57 -3.14"]}, "run_times": ["r²SCAN relaxation in VASP (120 atoms): 761 s on 32 vCPUs (AMD EPYC).", "single points of a free atom or molecule in VASP, in several spin states (r²SCAN), 2 runs (1 atoms): 30 to 32 s each on 16 vCPUs (AMD EPYC).", "a leg of a r²SCAN trajectory in VASP, 2 runs (121 atoms): 6,681 to 7,245 s each on 32 vCPUs (AMD EPYC, Intel Xeon).", "r²SCAN relaxation in VASP, after an impact (119 atoms): 1,372 s on 32 vCPUs (AMD EPYC).", "single points in VASP (r²SCAN, r²SCAN+rVV10, PBEsol, RPBE), 3 runs (119 to 121 atoms): 205 to 384 s each on 32 vCPUs (AMD EPYC, Intel Xeon).", "single points of a free atom or molecule in VASP, in several spin states (r²SCAN, r²SCAN+rVV10, PBEsol, RPBE), 2 runs (1 atoms): 54 to 65 s each on 16 vCPUs (AMD EPYC).", "single point in VASP (r²SCAN), 2 runs (119 to 120 atoms): 192 to 594 s each on 32 vCPUs (AMD EPYC, Intel Xeon).", "r²SCAN single point in VASP, with Bader's charges by critic2 (120 atoms): 144 s on 32 vCPUs (Intel Xeon)."]}